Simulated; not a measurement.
{"formula": "FrIBr6", "space_group": "C2/m", "property": "band gap", "method": {"name": "HSE06, without phonons or spin–orbit coupling, but for the values that name the coupling", "program": "dft", "known_error": "In our tests on 150 semiconductors to which it gave 1 to 4 eV, HSE06 missed the measured gap by 0.3 eV on average, and was up to about 1 eV too narrow in ionic ones."}, "notes": ["The change that spin–orbit coupling makes to the gap is from HSE06 made self-consistent with it.", "In our tests on 16 gaps under 4 eV, HSE06 with the coupling was 0.2 eV narrower than measured on average, and it can be 1 eV narrower in an ionic crystal.", "Coordinates of k are in the reciprocal axes of the conventional cell.", "The remaining notes are on the crystal's structure and ground state.", "Nearly all the compounds of Fr from which the hull is built are copies of like elements' compounds, so a missing competing phase is likelier than usual."], "structure": {"cell": {"a": 9.073, "b": 11.287, "c": 6.41, "beta": 106.22}, "sites": [["Fr", "2a", 0, 0, 0], ["I", "2d", 0, 0.5, 0.5], ["Br", "4i", 0.2249, 0, 0.5818], ["Br", "8j", 0.1653, 0.3072, 0.86]], "relaxed_in": "r²SCAN+rVV10", "starting_structure": "a guess, made by putting other elements into another crystal's structure, with its cell estimated from like compounds, by learned potentials and a fit to DFT's volumes"}, "values": {"band_gap_eV": 1.85, "gap_type": "direct", "valence_top_at": "zone-boundary point k = (0, 1, 0)", "conduction_bottom_at": "zone-boundary point k = (0, 1, 0)", "least_direct_gap_eV": 1.85, "band_gap_with_spin_orbit_eV": 1.71, "least_direct_gap_with_spin_orbit_eV": 1.71}, "ground_state": {"method": "r²SCAN+rVV10", "program": "dft", "energy_above_hull_meV_per_atom": 57, "band_gap_eV": 1.16, "band_gap_with_spin_orbit_eV": 1.05, "magnetic_order": "none"}, "run_times": {"this_property": ["HSE06 single point with band energies (8 atoms, 54 k-points, bands at 5 k-points): 25 s on 16 vCPUs (Intel Xeon).", "HSE06 single point (8 atoms, 12 k-points): 11 s on 16 vCPUs (Intel Xeon).", "HSE06+SOC single point (8 atoms, 12 k-points): 3.1 min on 16 vCPUs (Intel Xeon).", "Together these used 59 vCPU-minutes."]}}